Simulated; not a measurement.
{"formula": "Li4(O2)9", "space_group": "P2_1/c", "property": "orbital make-up of the electronic states", "method": {"name": "r²SCAN, with Löwdin's projections of the states", "program": "our DFT code", "known_error": "In our tests on 61 crystals, our DFT code and VASP agreed within 0.05 eV on a centre and 1 point on a share nine times in ten, but another choice of orbitals often changes a share by 10 to 60% of itself, and typically moves a centre by 0.1 eV, or by 0.3 for an early metal's d and 0.7 for a metal's p."}, "notes": ["Our DFT code projects the states on free atoms' orbitals, made orthogonal by Löwdin's method, and our own script averages over energy, so counts and shares are approximate.", "A shell's centre is the mean energy of the middle 80% of its filled states, over all its element's atoms, and its marks are the means around their 10% and 90% points. Its count includes its share of the bonds, so a formally empty shell has one too.", "What a shell has below the lowest energy that is counted, as in the 2s bands of N, O and F, is left out, so its count can be short.", "Energies are from the valence-band top, and states are counted down to −12 eV. A shell may have gaps between its marks, so its centre is a mean and needn't be a level. Weight in a distant band can pull a mark far out, and the centre too.", "The shares of the highest filled and the lowest empty state are means over any states that are degenerate with them. Those within 0.3 eV can differ, since a flatter band nearby can outweigh that state.", "The rest of the states lies in shells that aren't named, such as most elements' outer s, or in no orbital, as between the atoms. Most metals' empty p shells aren't projected on, so their neighbours' counts and shares take in part of that weight.", "The remaining notes are on the crystal's structure and ground state.", "Where the moments lie on non-metals, the gap in r²SCAN can be far narrower than a hybrid functional's.", "r²SCAN can choose the wrong magnetic order, or give one to a crystal that really has none."], "caution": "The crystal's structure or ground state is in some doubt; see the notes after the results.", "values": {"filled_shells": {"O 2p": {"electrons_per_atom": 4.0, "centre_eV": -5.79, "lower_mark_eV": -9.0, "upper_mark_eV": -1.3}}, "shares_within_0.3_eV_of_the_valence_band_top_percent": {"O 2p": 98, "the rest": 2}, "shares_within_0.3_eV_of_the_conduction_band_bottom_percent": {"O 2p": 98, "the rest": 2}, "shares_of_the_highest_filled_state_percent": {"O 2p": 98, "the rest": 2}, "shares_of_the_lowest_empty_state_percent": {"O 2p": 97, "the rest": 3}, "other_spins_edge_below_the_valence_band_top_eV": 0.54, "other_spins_edge_above_the_conduction_band_bottom_eV": 5.5, "top_and_bottom_have_opposite_spins": false}, "structure": {"cell": {"a": 4.718, "b": 12.468, "c": 11.308, "beta": 110.67}, "sites": [["Li", "4e", 0.0414, 0.1179, 0.1938], ["Li", "4e", 0.2861, 0.5498, 0.0978], ["O", "4e", -0.0723, 0.2148, 0.4844], ["O", "4e", 0.1924, 0.767, 0.9542], ["O", "4e", 0.051, 0.4984, 0.4571], ["O", "4e", 0.1318, 0.0035, 0.4191], ["O", "4e", 0.2751, 0.4557, 0.8487], ["O", "4e", 0.335, 0.6207, 0.2688], ["O", "4e", 0.2349, 0.1839, 0.8022], ["O", "4e", 0.4156, 0.1309, 0.7739], ["O", "4e", 0.4091, 0.1483, 0.148]], "relaxed_in": "r²SCAN", "starting_structure": "a guess, made by putting other elements into another crystal's structure, and relaxing or resizing it with learned potentials"}, "ground_state": {"method": "r²SCAN", "program": "our DFT code", "energy_above_hull_meV_per_atom": 93, "magnetic_order": "ferromagnetic", "kind_of_order_is_decided_in_this_method": false}, "notes_on_the_results": {"notes": ["The remaining notes are on the crystal's structure and ground state.", "The crystal's relaxation moved far from the starting structure.", "The magnetic order is undecided, since the lowest states are too close to rank with confidence.", "The gap depends on the order: in r²SCAN and on the same k-points, another state, with opposed spins and no net moment, has a gap that is 0.20 eV wider."]}, "run_times": {"this_property": ["Our DFT code, r²SCAN single point with density of states (44 atoms, 54 k-points, 360-point k-mesh for the density of states, spin-polarised): 3.0 min on 16 vCPUs (AMD EPYC)."]}}